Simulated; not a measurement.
{"series": "Wet etching by water, helped by H₂SO₄, with 3 further water molecules: Si–OSi(OH)₃, with OH or CH₃ on the centre", "what_changes": "the number of CH₃ groups on the centre", "about": "These values are gathered from the members' own records, and the series may have further members that aren't given here. A pair of members is compared in the methods that have both. The methods disagree on it if two put it in opposite orders, each by more than any stated margin, and it's otherwise too close to tell if one is within that margin. Signs are counted likewise. A percentage is null where the mean size is within the margin. Agreement between methods doesn't show that they're right.", "quantities": [{"quantity": "the free-energy barrier at 25 °C, in kJ/mol, as the largest rise from the separate reactants, their complex or an intermediate", "methods_and_checks": ["Each cluster is a free molecule, whose name gives the bond that breaks after a dash, or as atoms 1 and 2 of its SMILES, and one step's rate isn't a film's etch rate. The functionals' values are def2-TZVPD single points by PySCF 2.15.1, in SMD water unless another continuum is named, on B3LYP-D4's structures, which a learned potential proposed, and with B3LYP-D4's vibrations. Any CCSD(T) is Psi4 1.11's DLPNO, with MP2's correction to the basis limit and ωB97M-V's solvation. The separate reactants are the cluster alone, and the etchant with its waters, each at 1 mol/L but for water, which is pure. Every method's barrier is along the path whose top is the lowest found by ωB97M-V, though it may start from a minimum beside that path, and every method's highest free energy is on that same path, which needn't be the lowest by the other methods. These calculations missed their check against measurements. ωB97M-V's barriers are 13 kJ/mol (17%) off on average for molecules in water, and order 49 of 53 clearly different pairs rightly, but its differences are about as far off as the measured ones are large. Against films' etch rates it's 27 kJ/mol (30%) off for Si, Ge and their compounds, and 44 (54%) too low for metals' oxides. It orders only 24 of 35 clear pairs of films rightly, and wrongly makes nitride faster than silica in dilute HF, and Ge slower than Si in H₂O₂.", "Water's own path also runs in such a bath, so a barrier above water's doesn't mean that this etchant slows the step.", "The etchant's parts start together, and the cost of bringing them together from a dilute bath is left out."], "members": [{"member": "Si(OH)₃–OSi(OH)₃", "note": "Associative. Its zero leaves out the coming together of HSO₄⁻ and H₃O⁺ from a dilute bath, whose free energy is +13 kJ/mol by ωB97M-V at 1 mol/L, from three waters round each.", "ωB97M-V": 70.8, "PBE0-D3(BJ)": 76.3, "r²SCAN-D4": 71.6, "LC-ωPBE-D3(BJ)": 74.4, "ωB97M-V in C-PCM": 64.9}, {"member": "Si(CH₃)₃–OSi(OH)₃", "note": "Direct. Its zero leaves out the coming together of HSO₄⁻ and H₃O⁺ from a dilute bath, whose free energy is +13 kJ/mol by ωB97M-V at 1 mol/L, from three waters round each.", "ωB97M-V": 82.8, "PBE0-D3(BJ)": 90.6, "r²SCAN-D4": 90.2, "LC-ωPBE-D3(BJ)": 88.2, "ωB97M-V in C-PCM": 78.1}], "agreement": {"margin": 4.0, "all methods": {"on_each_member's_sign": {"agree": 2, "disagree": 0}, "on_each_pair's_order": {"agree": 1, "disagree": 0}}, "PBE0-D3(BJ) against ωB97M-V": {"on_each_member's_sign": {"agree": 2, "disagree": 0}, "on_each_pair's_order": {"agree": 1, "disagree": 0}, "mean_difference": 6.65, "mean_absolute_difference_as_percent_of_the_mean_size": 8.7, "mean_absolute_difference_in_changes_between_members_as_percent_of_their_mean_size": 19.2}, "r²SCAN-D4 against ωB97M-V": {"on_each_member's_sign": {"agree": 2, "disagree": 0}, "on_each_pair's_order": {"agree": 1, "disagree": 0}, "mean_difference": 4.1, "mean_absolute_difference_as_percent_of_the_mean_size": 5.3, "mean_absolute_difference_in_changes_between_members_as_percent_of_their_mean_size": 55.0}, "LC-ωPBE-D3(BJ) against ωB97M-V": {"on_each_member's_sign": {"agree": 2, "disagree": 0}, "on_each_pair's_order": {"agree": 1, "disagree": 0}, "mean_difference": 4.5, "mean_absolute_difference_as_percent_of_the_mean_size": 5.9, "mean_absolute_difference_in_changes_between_members_as_percent_of_their_mean_size": 15.0}, "ωB97M-V in C-PCM against ωB97M-V": {"on_each_member's_sign": {"agree": 2, "disagree": 0}, "on_each_pair's_order": {"agree": 1, "disagree": 0}, "mean_difference": -5.3, "mean_absolute_difference_as_percent_of_the_mean_size": 6.9, "mean_absolute_difference_in_changes_between_members_as_percent_of_their_mean_size": 10.0}}}, {"quantity": "the path's highest free energy above the separate reactants at 25 °C, in kJ/mol", "methods_and_checks": ["Each cluster is a free molecule, whose name gives the bond that breaks after a dash, or as atoms 1 and 2 of its SMILES, and one step's rate isn't a film's etch rate. The functionals' values are def2-TZVPD single points by PySCF 2.15.1, in SMD water unless another continuum is named, on B3LYP-D4's structures, which a learned potential proposed, and with B3LYP-D4's vibrations. Any CCSD(T) is Psi4 1.11's DLPNO, with MP2's correction to the basis limit and ωB97M-V's solvation. The separate reactants are the cluster alone, and the etchant with its waters, each at 1 mol/L but for water, which is pure. Every method's barrier is along the path whose top is the lowest found by ωB97M-V, though it may start from a minimum beside that path, and every method's highest free energy is on that same path, which needn't be the lowest by the other methods. These calculations missed their check against measurements. ωB97M-V's barriers are 13 kJ/mol (17%) off on average for molecules in water, and order 49 of 53 clearly different pairs rightly, but its differences are about as far off as the measured ones are large. Against films' etch rates it's 27 kJ/mol (30%) off for Si, Ge and their compounds, and 44 (54%) too low for metals' oxides. It orders only 24 of 35 clear pairs of films rightly, and wrongly makes nitride faster than silica in dilute HF, and Ge slower than Si in H₂O₂.", "Water's own path also runs in such a bath, so a barrier above water's doesn't mean that this etchant slows the step.", "The etchant's parts start together, and the cost of bringing them together from a dilute bath is left out."], "members": [{"member": "Si(OH)₃–OSi(OH)₃", "ωB97M-V": 70.8, "PBE0-D3(BJ)": 73.2, "r²SCAN-D4": 68.2, "LC-ωPBE-D3(BJ)": 74.4, "ωB97M-V in C-PCM": 64.9}, {"member": "Si(CH₃)₃–OSi(OH)₃", "ωB97M-V": 82.8, "PBE0-D3(BJ)": 90.6, "r²SCAN-D4": 90.2, "LC-ωPBE-D3(BJ)": 88.2, "ωB97M-V in C-PCM": 78.1}], "agreement": {"margin": 4.0, "all methods": {"on_each_member's_sign": {"agree": 2, "disagree": 0}, "on_each_pair's_order": {"agree": 1, "disagree": 0}}, "PBE0-D3(BJ) against ωB97M-V": {"on_each_member's_sign": {"agree": 2, "disagree": 0}, "on_each_pair's_order": {"agree": 1, "disagree": 0}, "mean_difference": 5.1, "mean_absolute_difference_as_percent_of_the_mean_size": 6.6, "mean_absolute_difference_in_changes_between_members_as_percent_of_their_mean_size": 45.0}, "r²SCAN-D4 against ωB97M-V": {"on_each_member's_sign": {"agree": 2, "disagree": 0}, "on_each_pair's_order": {"agree": 1, "disagree": 0}, "mean_difference": 2.4, "mean_absolute_difference_as_percent_of_the_mean_size": 6.5, "mean_absolute_difference_in_changes_between_members_as_percent_of_their_mean_size": 83.3}, "LC-ωPBE-D3(BJ) against ωB97M-V": {"on_each_member's_sign": {"agree": 2, "disagree": 0}, "on_each_pair's_order": {"agree": 1, "disagree": 0}, "mean_difference": 4.5, "mean_absolute_difference_as_percent_of_the_mean_size": 5.9, "mean_absolute_difference_in_changes_between_members_as_percent_of_their_mean_size": 15.0}, "ωB97M-V in C-PCM against ωB97M-V": {"on_each_member's_sign": {"agree": 2, "disagree": 0}, "on_each_pair's_order": {"agree": 1, "disagree": 0}, "mean_difference": -5.3, "mean_absolute_difference_as_percent_of_the_mean_size": 6.9, "mean_absolute_difference_in_changes_between_members_as_percent_of_their_mean_size": 10.0}}}]}